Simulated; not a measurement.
{"material": "P3₁21 Te(10-10) on R3m InGaZnO₄(11-20)", "family": "junctions of semiconductors and insulators", "design": {"substrate": "InGaZnO4", "film": "Te", "fit": 1}, "method": "One abrupt interface between two stoichiometric slabs in vacuum, at 0 K, with the film strained to the substrate. Indices are on the axes of each space group's standard setting. Each crystal was relaxed beforehand in r²SCAN+rVV10 in VASP. The learned potential PET-MAD ranked its faces and endings, and with D3 chose the arrangement, and but for magnetic metals and some other magnets set the film's thinning and inner displacements and each slab's far face, which DFT holds as they are. r²SCAN+rVV10 in our DFT code (PAW, 480 eV, dipole correction) relaxed up to 6 Å on each side of the interface, and the same atoms of each slab alone, for up to three pairs of endings. The values are those of the pair with the highest work of separation less the cost of its two cuts, which is the potential's less what the bare slabs gain in DFT. Band edges are those of the unstrained bulk crystals in HSE06, plus any spin–orbit shift from r²SCAN in VASP, lined up by the atoms' potentials in each slab's middle, and followed to the interface along any field there.", "check_against_measurements": {"summary": "The valence offsets were compared with published measurements on 103 pairs, whatever face was measured, and the conduction offsets on 40, many of them derived from measured gaps. They were 0.91 and 0.93 eV off (root mean square). Half of the valence offsets were within 0.38 eV, but 19 missed by over 1 eV, and the worst by 3.9 eV. Sorted afterwards, those with a face that is said to be made neutral by a partly filled plane, or with a warning of a field, did no better than predicting no change, and those with a gap of over 6 eV were about 1.2 eV off. The work and the dipole are unchecked. About a fifth of the library was added after this comparison: most of its magnets, ordered alloys and semimetals, every crystal of over 24 atoms, and those with Pr, Nd or a noble gas.", "properties": {"valence offset": {"bar": "missed, with a mean error in a change of 0.92 eV, against a bar of 0.35 and 1.76 for predicting no change", "least_change_taken_as_resolved": "0.95 eV"}, "conduction offset": {"bar": "missed, with a mean error in a change of 0.70 eV, against a bar of 0.35 and 1.42 for predicting no change", "least_change_taken_as_resolved": "0.95 eV"}}}, "known_limit": "Our DFT code often warns that a k-mesh, which is shifted off Γ, lacks the crystal's symmetry. For 107 bulk crystals with that warning, the HSE06 gaps were within 0.1 eV of VASP's. Its effect on the slabs is untested.", "warnings": ["InGaZnO₄ is a small ordered cell, which stands for a crystal whose mixed atoms are usually disordered. Its gap and band edges may differ from a random one's by a few tenths of an eV.", "Nothing tests how far the two crystals would react in time, or whether this interface could be grown. Other faces, endings or oxygen contents can give very different values."], "substrate": {"formula": "InGaZnO4", "space_group": "R3m", "lattice_lengths_A": [3.31, 3.31, 25.721], "face": "(11-20)", "cells_in_the_ending": 1, "outer_planes_before_relaxing": "InGaZnO₄, InGaZnO₄ at 1.7 Å", "on_the_relaxed_bare_face": "each element's outermost atom lies at a depth of 0.0 Å for O, 0.3 Å for In, 0.3 Å for Ga and 0.4 Å for Zn", "hse06_gap_eV": 2.99, "r2scan_rvv10_gap_without_spin_orbit_coupling_eV": 1.71, "spin_orbit_coupling_included": true, "bare_ionisation_energy_eV": 7.15, "bare_electron_affinity_eV": 4.16}, "film": {"formula": "Te", "space_group": "P3_121", "lattice_lengths_A": [4.467, 4.467, 5.95], "face": "(10-10)", "cells_in_the_ending": 1, "outer_planes_before_relaxing": "Te, Te at 1.0 Å, Te at 2.1 Å", "note": "The lattice lengths are the unstrained crystal's, and the bare levels the strained film's.", "hse06_gap_eV": 0.41, "r2scan_rvv10_gap_without_spin_orbit_coupling_eV": 0.34, "spin_orbit_coupling_included": true, "bare_ionisation_energy_eV": 4.58, "bare_electron_affinity_eV": 4.17}, "fit": "6 cells of Te(10-10) on 3 of InGaZnO₄(11-20), with [0001] along [4-40-1], in 147.5 Å² and 339 atoms; the film is strained by −3.5% and −4.2% in the plane and +5.9% along its normal", "values": {"valence_offset_eV": 2.15, "conduction_offset_eV": -0.42, "work_of_separation_J_per_m2": 0.45, "shortest_distance_across_A": 2.3, "interface_dipole_eV": -0.41, "alignment": "straddling (type I), with the lower conduction edge in Te and the higher valence edge in Te"}, "standard_errors": {}, "definitions": {"valence_offset_eV": "The film's valence edge less the substrate's.", "conduction_offset_eV": "The film's conduction edge less the substrate's.", "work_of_separation_J_per_m2": "The energy to part the interface into two relaxed slabs, with the film still strained.", "shortest_distance_across_A": "The shortest distance between an atom of the substrate and one of the film.", "interface_dipole_eV": "How far joining raises the film's levels against the substrate's, from where a common vacuum level puts them."}, "search": ["the learned potential PET-MAD, with D3's dispersion, relaxed 32 placings, and has a work of separation of 0.45 J/m² for this one", "InGaZnO₄ ends, before relaxing and in one cell of its face, in InGaZnO₄, InGaZnO₄ at 1.7 Å", "Te ends, before relaxing and in one cell of its face, in Te, Te at 1.0 Å, Te at 2.1 Å", "Te is chiral, and the search may have laid it in either hand"], "other_endings": [], "bonding": "shortest distance across 2.30 Å (Te–O, the film's atom first); contacts within 1.17 times their covalent radii and 0.7 Å of both atoms' shortest: Te–O 0.7 per nm² at 2.30 Å, Te–In 2.0 per nm² at 2.94–3.15 Å, Te–Ga 0.7 per nm² at 3.00 Å", "structure": {"cell_A": [[7.644, 8.574, 0.0], [-9.555, 8.574, 0.0], [0.0, 0.0, 56.0]], "symbols": "Zn In Ga O O O O Zn In Ga O O O O Zn In Ga O O O O Zn In Ga O O O O Zn In Ga O O O O Zn In Ga O O O O Zn In Ga O O O O Zn In Ga O O O O Zn In Ga O O O O Zn In Ga O O O O Zn In Ga O O O O Zn In Ga O O O O Zn In Ga O O O O Zn In Ga O O O O Zn In Ga O O O O Zn In Ga O O O O Zn In Ga O O O O Zn In Ga O O O O Zn In Ga O O O O Zn In Ga O O O O Zn In Ga O O O O Zn In Ga O O O O Zn In Ga O O O O Zn In Ga O O O O Zn In Ga O O O O Zn In Ga O O O O Zn In Ga O O O O Zn In Ga O O O O Zn In Ga O O O O Zn In Ga O O O O Zn In Ga O O O O Zn In Ga O O O O Zn In Ga O O O O Te Te Te Te Te Te Te Te Te Te Te Te Te Te Te Te Te Te Te Te Te Te Te Te Te Te Te Te Te Te Te Te Te Te Te Te Te Te Te Te Te Te Te Te Te Te Te Te Te Te Te Te Te Te Te Te Te Te Te Te Te Te Te Te Te Te Te Te Te Te Te Te Te Te Te Te Te Te Te Te Te Te Te Te Te Te Te Te Te Te Te Te Te Te Te Te Te Te Te Te Te Te Te Te Te Te Te Te", "substrate_atoms": 231, "positions_from_the_learned_potential_A": [[2.28, 8.85, 7.39], [-1.89, 12.01, 7.28], [-0.19, 14.59, 7.29], [-2.04, 14.31, 7.17], [-7.63, 7.83, 7.05], [0.07, 12.75, 7.02], [2.22, 10.71, 7.13], [-0.9, 8.57, 8.67], [0.98, 11.62, 8.69], [-4.81, 6.09, 8.77], [-6.7, 6.1, 8.84], [-4.71, 8.07, 8.66], [-2.94, 12.71, 9.01], [-0.91, 10.57, 8.69], [1.93, 8.55, 10.44], [-1.91, 11.54, 10.45], [-0.01, 14.63, 10.45], [-1.91, 14.75, 10.43], [-7.6, 8.07, 10.39], [-0.03, 12.67, 10.42], [1.89, 10.51, 10.42], [-0.96, 8.58, 12.08], [0.96, 11.61, 12.08], [-4.78, 6.06, 12.08], [-6.69, 6.07, 12.08], [-4.78, 8.02, 12.08], [-2.87, 12.68, 12.08], [-0.96, 10.55, 12.08], [1.91, 8.58, 13.73], [-1.91, 11.61, 13.73], [0.0, 14.63, 13.73], [-1.91, 14.65, 13.73], [-7.64, 8.02, 13.73], [0.0, 12.68, 13.73], [1.91, 10.55, 13.73], [-0.96, 8.58, 15.39], [0.96, 11.61, 15.39], [-4.78, 6.06, 15.39], [-6.69, 6.07, 15.39], [-4.78, 8.02, 15.39], [-2.87, 12.68, 15.39], [-0.96, 10.55, 15.39], [1.91, 8.58, 17.04], [-1.91, 11.61, 17.04], [-0.0, 14.63, 17.04], [-1.91, 14.65, 17.04], [-7.64, 8.02, 17.04], [-0.0, 12.68, 17.04], [1.91, 10.55, 17.04], [-0.96, 8.58, 18.7], [0.96, 11.61, 18.7], [-4.78, 6.06, 18.7], [-6.69, 6.07, 18.7], [-4.78, 8.02, 18.7], [-2.87, 12.68, 18.7], [-0.96, 10.55, 18.7], [1.92, 8.56, 20.34], [-1.91, 11.59, 20.35], [-0.01, 14.63, 20.33], [-1.91, 14.69, 20.35], [-7.6, 8.06, 20.4], [-0.02, 12.67, 20.36], [1.89, 10.52, 20.35], [-0.91, 8.51, 22.05], [0.97, 11.62, 22.05], [-4.81, 6.06, 21.96], [-6.71, 6.09, 21.96], [-4.73, 8.03, 22.06], [-2.81, 12.73, 22.01], [-0.9, 10.5, 22.07], [2.16, 8.84, 23.44], [-1.85, 11.68, 23.61], [-0.12, 14.58, 23.56], [-1.93, 14.93, 23.62], [-7.44, 7.91, 23.76], [-0.04, 12.72, 23.69], [2.17, 10.72, 23.59], [-3.46, 8.85, 7.39], [1.93, 3.44, 7.28], [3.63, 6.02, 7.29], [1.78, 5.73, 7.17], [3.84, 7.83, 7.05], [-5.67, 12.75, 7.02], [-3.51, 10.71, 7.13], [-6.64, 8.57, 8.67], [-4.75, 11.62, 8.69], [-2.9, 14.66, 8.77], [4.77, 6.1, 8.84], [6.76, 8.07, 8.66], [0.88, 4.14, 9.01], [-6.64, 10.57, 8.69], [-3.8, 8.55, 10.44], [1.91, 2.96, 10.45], [3.82, 6.05, 10.45], [1.92, 6.18, 10.43], [3.87, 8.07, 10.39], [-5.77, 12.67, 10.42], [-3.84, 10.51, 10.42], [-6.69, 8.58, 12.08], [-4.78, 11.61, 12.08], [-2.87, 14.63, 12.08], [4.78, 6.07, 12.08], [6.69, 8.02, 12.08], [0.96, 4.11, 12.08], [-6.69, 10.55, 12.08], [-3.82, 8.58, 13.73], [1.91, 3.03, 13.73], [3.82, 6.06, 13.73], [1.91, 6.07, 13.73], [3.82, 8.02, 13.73], [-5.73, 12.68, 13.73], [-3.82, 10.55, 13.73], [-6.69, 8.58, 15.39], [-4.78, 11.61, 15.39], [-2.87, 14.63, 15.39], [4.78, 6.07, 15.39], [6.69, 8.02, 15.39], [0.96, 4.11, 15.39], [-6.69, 10.55, 15.39], [-3.82, 8.58, 17.04], [1.91, 3.03, 17.04], [3.82, 6.06, 17.04], [1.91, 6.07, 17.04], [3.82, 8.02, 17.04], [-5.73, 12.68, 17.04], [-3.82, 10.55, 17.04], [-6.69, 8.58, 18.7], [-4.78, 11.61, 18.7], [-2.87, 14.63, 18.7], [4.78, 6.07, 18.7], [6.69, 8.02, 18.7], [0.96, 4.11, 18.7], [-6.69, 10.55, 18.7], [-3.8, 8.59, 20.32], [1.93, 3.0, 20.34], [3.82, 6.05, 20.33], [1.92, 6.12, 20.35], [3.84, 8.04, 20.36], [-5.74, 12.66, 20.37], [-3.82, 10.56, 20.39], [-6.63, 8.63, 22.04], [-4.73, 11.67, 22.11], [-2.87, 14.69, 22.02], [4.79, 6.01, 21.95], [6.66, 8.11, 21.96], [0.89, 4.09, 21.86], [-6.64, 10.61, 22.11], [-3.52, 8.7, 23.39], [1.92, 3.37, 23.59], [3.66, 6.02, 23.51], [1.81, 5.74, 23.64], [3.79, 7.89, 23.59], [-5.66, 12.73, 23.79], [-3.61, 10.55, 23.61], [-9.19, 8.85, 7.39], [-3.8, 3.44, 7.28], [-2.1, 6.02, 7.29], [-3.95, 5.73, 7.17], [-1.9, 7.83, 7.05], [-1.84, 4.18, 7.02], [0.31, 2.14, 7.13], [4.83, 8.57, 8.67], [-0.93, 3.05, 8.69], [0.92, 6.09, 8.77], [-0.96, 6.1, 8.84], [1.03, 8.07, 8.66], [2.79, 12.71, 9.01], [4.82, 10.57, 8.69], [-1.89, 17.13, 10.44], [3.82, 11.54, 10.45], [-1.92, 6.05, 10.45], [-3.82, 6.18, 10.43], [-1.86, 8.07, 10.39], [-1.95, 4.1, 10.42], [-0.02, 1.94, 10.42], [4.78, 8.58, 12.08], [-0.96, 3.03, 12.08], [0.96, 6.06, 12.08], [-0.96, 6.07, 12.08], [0.96, 8.02, 12.08], [2.87, 12.68, 12.08], [4.78, 10.55, 12.08], [-0.0, 0.01, 13.73], [3.82, 11.61, 13.73], [-1.91, 6.06, 13.73], [-3.82, 6.07, 13.73], [-1.91, 8.02, 13.73], [-1.91, 4.11, 13.73], [0.0, 1.97, 13.73], [4.78, 8.58, 15.39], [-0.96, 3.03, 15.39], [0.96, 6.06, 15.39], [-0.96, 6.07, 15.39], [0.96, 8.02, 15.39], [2.87, 12.68, 15.39], [4.78, 10.55, 15.39], [-0.0, 0.01, 17.04], [3.82, 11.61, 17.04], [-1.91, 6.06, 17.04], [-3.82, 6.07, 17.04], [-1.91, 8.02, 17.04], [-1.91, 4.11, 17.04], [0.0, 1.97, 17.04], [4.78, 8.58, 18.7], [-0.96, 3.03, 18.7], [0.96, 6.06, 18.7], [-0.96, 6.07, 18.7], [0.96, 8.02, 18.7], [2.87, 12.68, 18.7], [4.78, 10.55, 18.7], [-9.53, 8.58, 20.31], [3.82, 11.56, 20.32], [-1.92, 6.03, 20.31], [-3.81, 6.14, 20.33], [-1.89, 8.05, 20.37], [-1.93, 4.09, 20.37], [0.01, 1.96, 20.32], [4.77, 8.61, 22.03], [-0.92, 2.95, 22.04], [0.96, 6.05, 22.02], [-0.93, 6.12, 21.92], [1.02, 8.04, 22.09], [2.8, 12.7, 21.8], [4.79, 10.6, 22.07], [-9.37, 8.51, 23.49], [3.86, 11.96, 23.54], [-2.02, 5.99, 23.47], [-3.89, 5.74, 23.54], [-1.86, 7.82, 23.74], [-1.78, 4.15, 23.68], [0.26, 1.9, 23.57], [-1.21, 5.22, 48.98], [1.41, 5.52, 47.98], [1.38, 8.16, 46.85], [0.58, 4.05, 44.76], [0.03, 7.2, 43.69], [3.17, 6.97, 42.63], [-0.98, 5.53, 40.66], [1.62, 5.77, 39.59], [1.57, 8.4, 38.53], [0.61, 4.1, 36.56], [0.03, 7.2, 35.49], [3.17, 6.97, 34.43], [-0.98, 5.53, 32.46], [1.62, 5.77, 31.4], [1.66, 8.42, 30.3], [0.71, 4.15, 28.4], [0.22, 7.19, 27.22], [3.39, 6.91, 26.35], [2.61, 9.5, 48.98], [5.24, 9.8, 47.98], [-2.44, 3.87, 46.85], [4.41, 8.34, 44.76], [3.85, 11.49, 43.69], [-0.66, 2.69, 42.63], [2.84, 9.82, 40.66], [5.45, 10.06, 39.59], [-2.25, 4.12, 38.53], [4.43, 8.39, 36.56], [3.85, 11.49, 35.49], [-0.66, 2.69, 34.43], [2.84, 9.82, 32.46], [5.45, 10.06, 31.4], [-2.22, 4.1, 30.34], [4.89, 8.59, 27.98], [-3.55, 3.28, 26.66], [-0.1, 3.0, 25.94], [-4.39, 8.07, 48.98], [-1.77, 8.37, 47.98], [-1.81, 11.02, 46.85], [-2.6, 6.91, 44.76], [-3.15, 10.06, 43.69], [-0.02, 9.83, 42.63], [-4.17, 8.39, 40.66], [-1.56, 8.63, 39.59], [-1.61, 11.26, 38.53], [-2.57, 6.96, 36.56], [-3.15, 10.06, 35.49], [-0.02, 9.83, 34.43], [-4.17, 8.39, 32.46], [-1.56, 8.63, 31.4], [-1.52, 11.27, 30.3], [-2.35, 7.09, 28.47], [-2.99, 10.05, 27.2], [0.19, 9.57, 25.67], [-0.57, 12.36, 48.98], [2.05, 12.66, 47.98], [-5.63, 6.73, 46.85], [1.22, 11.2, 44.76], [0.67, 14.34, 43.69], [-3.84, 5.54, 42.63], [-0.34, 12.67, 40.66], [2.26, 12.92, 39.59], [-5.43, 6.97, 38.53], [1.25, 11.24, 36.56], [0.67, 14.34, 35.49], [-3.84, 5.54, 34.43], [-0.34, 12.67, 32.46], [2.26, 12.92, 31.4], [-5.38, 6.96, 30.32], [1.4, 11.34, 27.47], [0.9, 14.59, 26.61], [-3.49, 6.08, 26.16], [1.98, 2.36, 48.98], [-4.96, 11.23, 47.98], [4.56, 5.3, 46.85], [-5.79, 9.77, 44.76], [3.22, 4.34, 43.69], [-3.2, 12.69, 42.63], [2.2, 2.67, 40.66], [-4.75, 11.49, 39.59], [4.76, 5.54, 38.53], [-5.76, 9.82, 36.56], [3.22, 4.34, 35.49], [-3.2, 12.69, 34.43], [2.2, 2.67, 32.46], [-4.75, 11.49, 31.4], [4.83, 5.55, 30.3], [-5.57, 9.74, 28.24], [3.36, 4.31, 27.45], [-3.18, 12.69, 26.03], [5.8, 6.64, 48.98], [-1.13, 15.52, 47.98], [0.74, 1.01, 46.85], [-1.96, 14.05, 44.76], [7.04, 8.63, 43.69], [-7.03, 8.4, 42.63], [6.03, 6.96, 40.66], [-0.92, 15.77, 39.59], [0.94, 1.26, 38.53], [-1.94, 14.1, 36.56], [7.04, 8.63, 35.49], [-7.03, 8.4, 34.43], [6.03, 6.96, 32.46], [-0.92, 15.77, 31.4], [1.01, 1.24, 30.31], [-1.67, 14.27, 27.78], [-0.1, 0.27, 26.76], [-6.6, 8.72, 25.71]], "relaxed_positions_A": [[2.28, 8.85, 7.39], [-1.89, 12.01, 7.28], [-0.19, 14.59, 7.29], [-2.04, 14.31, 7.17], [-7.63, 7.83, 7.05], [0.07, 12.75, 7.02], [2.22, 10.71, 7.13], [-0.9, 8.57, 8.67], [0.98, 11.62, 8.69], [-4.81, 6.09, 8.77], [-6.7, 6.1, 8.84], [-4.71, 8.07, 8.66], [-2.94, 12.71, 9.01], [-0.91, 10.57, 8.69], [1.93, 8.55, 10.44], [-1.91, 11.54, 10.45], [-0.01, 14.63, 10.45], [-1.91, 14.75, 10.43], [-7.6, 8.07, 10.39], [-0.03, 12.67, 10.42], [1.89, 10.51, 10.42], [-0.96, 8.58, 12.08], [0.96, 11.61, 12.08], [-4.78, 6.06, 12.08], [-6.69, 6.07, 12.08], [-4.78, 8.02, 12.08], [-2.87, 12.68, 12.08], [-0.96, 10.55, 12.08], [1.91, 8.58, 13.73], [-1.91, 11.61, 13.73], [0.0, 14.63, 13.73], [-1.91, 14.65, 13.73], [-7.64, 8.02, 13.73], [0.0, 12.68, 13.73], [1.91, 10.55, 13.73], [-0.96, 8.58, 15.39], [0.96, 11.61, 15.39], [-4.78, 6.06, 15.39], [-6.69, 6.07, 15.39], [-4.78, 8.02, 15.39], [-2.87, 12.68, 15.39], [-0.96, 10.55, 15.39], [1.91, 8.58, 17.04], [-1.91, 11.61, 17.04], [0.0, 14.63, 17.04], [-1.91, 14.65, 17.04], [-7.64, 8.02, 17.04], [0.0, 12.68, 17.04], [1.91, 10.55, 17.04], [-0.96, 8.58, 18.7], [0.96, 11.61, 18.7], [-4.78, 6.06, 18.7], [-6.69, 6.07, 18.7], [-4.78, 8.02, 18.7], [-2.87, 12.68, 18.7], [-0.96, 10.55, 18.7], [1.92, 8.56, 20.34], [-1.91, 11.59, 20.36], [-0.01, 14.62, 20.33], [-1.91, 14.69, 20.34], [-7.61, 8.06, 20.39], [-0.02, 12.67, 20.36], [1.89, 10.52, 20.34], [-0.91, 8.52, 22.06], [0.97, 11.63, 22.05], [-4.82, 6.06, 21.95], [-6.71, 6.08, 21.96], [-4.73, 8.03, 22.05], [-2.81, 12.73, 22.01], [-0.9, 10.51, 22.06], [2.15, 8.84, 23.45], [-1.85, 11.68, 23.62], [-0.12, 14.58, 23.55], [-1.94, 14.92, 23.61], [-7.45, 7.9, 23.75], [-0.04, 12.73, 23.68], [2.17, 10.72, 23.6], [-3.46, 8.85, 7.39], [1.93, 3.44, 7.28], [3.63, 6.02, 7.29], [1.78, 5.73, 7.17], [3.84, 7.83, 7.05], [-5.67, 12.75, 7.02], [-3.51, 10.71, 7.13], [-6.64, 8.57, 8.67], [-4.75, 11.62, 8.69], [-2.9, 14.66, 8.77], [4.77, 6.1, 8.84], [6.76, 8.07, 8.66], [0.88, 4.14, 9.01], [-6.64, 10.57, 8.69], [-3.8, 8.55, 10.44], [1.91, 2.96, 10.45], [3.82, 6.05, 10.45], [1.92, 6.18, 10.43], [3.87, 8.07, 10.39], [-5.77, 12.67, 10.42], [-3.84, 10.51, 10.42], [-6.69, 8.58, 12.08], [-4.78, 11.61, 12.08], [-2.87, 14.63, 12.08], [4.78, 6.07, 12.08], [6.69, 8.02, 12.08], [0.96, 4.11, 12.08], [-6.69, 10.55, 12.08], [-3.82, 8.58, 13.73], [1.91, 3.03, 13.73], [3.82, 6.06, 13.73], [1.91, 6.07, 13.73], [3.82, 8.02, 13.73], [-5.73, 12.68, 13.73], [-3.82, 10.55, 13.73], [-6.69, 8.58, 15.39], [-4.78, 11.61, 15.39], [-2.87, 14.63, 15.39], [4.78, 6.07, 15.39], [6.69, 8.02, 15.39], [0.96, 4.11, 15.39], [-6.69, 10.55, 15.39], [-3.82, 8.58, 17.04], [1.91, 3.03, 17.04], [3.82, 6.06, 17.04], [1.91, 6.07, 17.04], [3.82, 8.02, 17.04], [-5.73, 12.68, 17.04], [-3.82, 10.55, 17.04], [-6.69, 8.58, 18.7], [-4.78, 11.61, 18.7], [-2.87, 14.63, 18.7], [4.78, 6.07, 18.7], [6.69, 8.02, 18.7], [0.96, 4.11, 18.7], [-6.69, 10.55, 18.7], [-3.8, 8.6, 20.32], [1.93, 3.0, 20.34], [3.82, 6.05, 20.33], [1.91, 6.12, 20.35], [3.83, 8.04, 20.36], [-5.74, 12.66, 20.36], [-3.82, 10.57, 20.38], [-6.63, 8.64, 22.04], [-4.74, 11.66, 22.11], [-2.88, 14.69, 22.02], [4.79, 6.02, 21.95], [6.66, 8.11, 21.95], [0.89, 4.09, 21.86], [-6.64, 10.61, 22.1], [-3.54, 8.7, 23.42], [1.91, 3.36, 23.59], [3.65, 6.01, 23.51], [1.8, 5.75, 23.63], [3.79, 7.88, 23.58], [-5.67, 12.73, 23.77], [-3.61, 10.55, 23.6], [-9.19, 8.85, 7.39], [-3.8, 3.44, 7.28], [-2.1, 6.02, 7.29], [-3.95, 5.73, 7.17], [-1.9, 7.83, 7.05], [-1.84, 4.18, 7.02], [0.31, 2.14, 7.13], [4.83, 8.57, 8.67], [-0.93, 3.05, 8.69], [0.92, 6.09, 8.77], [-0.96, 6.1, 8.84], [1.03, 8.07, 8.66], [2.79, 12.71, 9.01], [4.82, 10.57, 8.69], [-1.89, 17.13, 10.44], [3.82, 11.54, 10.45], [-1.92, 6.05, 10.45], [-3.82, 6.18, 10.43], [-1.86, 8.07, 10.39], [-1.95, 4.1, 10.42], [-0.02, 1.94, 10.42], [4.78, 8.58, 12.08], [-0.96, 3.03, 12.08], [0.96, 6.06, 12.08], [-0.96, 6.07, 12.08], [0.96, 8.02, 12.08], [2.87, 12.68, 12.08], [4.78, 10.55, 12.08], [0.0, 0.01, 13.73], [3.82, 11.61, 13.73], [-1.91, 6.06, 13.73], [-3.82, 6.07, 13.73], [-1.91, 8.02, 13.73], [-1.91, 4.11, 13.73], [0.0, 1.97, 13.73], [4.78, 8.58, 15.39], [-0.96, 3.03, 15.39], [0.96, 6.06, 15.39], [-0.96, 6.07, 15.39], [0.96, 8.02, 15.39], [2.87, 12.68, 15.39], [4.78, 10.55, 15.39], [0.0, 0.01, 17.04], [3.82, 11.61, 17.04], [-1.91, 6.06, 17.04], [-3.82, 6.07, 17.04], [-1.91, 8.02, 17.04], [-1.91, 4.11, 17.04], [0.0, 1.97, 17.04], [4.78, 8.58, 18.7], [-0.96, 3.03, 18.7], [0.96, 6.06, 18.7], [-0.96, 6.07, 18.7], [0.96, 8.02, 18.7], [2.87, 12.68, 18.7], [4.78, 10.55, 18.7], [-9.53, 8.58, 20.31], [3.82, 11.56, 20.33], [-1.92, 6.04, 20.31], [-3.81, 6.14, 20.32], [-1.89, 8.05, 20.37], [-1.93, 4.09, 20.36], [0.01, 1.96, 20.31], [4.77, 8.62, 22.03], [-0.92, 2.95, 22.04], [0.95, 6.05, 22.01], [-0.94, 6.12, 21.91], [1.01, 8.04, 22.08], [2.8, 12.71, 21.8], [4.79, 10.6, 22.07], [-9.38, 8.51, 23.5], [3.86, 11.96, 23.54], [-2.02, 5.99, 23.47], [-3.89, 5.75, 23.53], [-1.87, 7.82, 23.74], [-1.78, 4.15, 23.67], [0.26, 1.9, 23.57], [-1.16, 5.22, 48.93], [1.47, 5.53, 47.94], [1.43, 8.17, 46.8], [0.64, 4.06, 44.72], [0.08, 7.21, 43.64], [3.22, 6.98, 42.58], [-0.93, 5.54, 40.61], [1.68, 5.78, 39.54], [1.63, 8.41, 38.48], [0.66, 4.11, 36.51], [0.08, 7.21, 35.45], [3.22, 6.98, 34.39], [-0.93, 5.54, 32.42], [1.68, 5.78, 31.35], [1.72, 8.44, 30.27], [0.71, 4.18, 28.41], [0.21, 7.18, 27.25], [3.4, 6.89, 26.36], [2.66, 9.51, 48.93], [5.29, 9.81, 47.94], [-2.39, 3.88, 46.8], [4.46, 8.35, 44.72], [3.91, 11.5, 43.64], [-0.6, 2.7, 42.58], [2.89, 9.83, 40.61], [5.5, 10.07, 39.54], [-2.2, 4.12, 38.48], [4.48, 8.4, 36.51], [3.91, 11.5, 35.45], [-0.6, 2.7, 34.39], [2.89, 9.83, 32.42], [5.5, 10.07, 31.35], [-2.18, 4.13, 30.32], [4.88, 8.57, 27.97], [-3.56, 3.21, 26.68], [-0.14, 3.02, 25.95], [-4.34, 8.08, 48.93], [-1.72, 8.38, 47.94], [-1.75, 11.02, 46.8], [-2.55, 6.92, 44.72], [-3.1, 10.07, 43.64], [0.03, 9.84, 42.58], [-4.11, 8.4, 40.61], [-1.51, 8.64, 39.54], [-1.56, 11.27, 38.48], [-2.52, 6.97, 36.51], [-3.1, 10.07, 35.45], [0.03, 9.84, 34.39], [-4.11, 8.4, 32.42], [-1.51, 8.64, 31.35], [-1.47, 11.3, 30.27], [-2.35, 7.1, 28.5], [-2.96, 10.03, 27.22], [0.18, 9.61, 25.7], [-0.52, 12.37, 48.93], [2.1, 12.67, 47.94], [-5.57, 6.74, 46.8], [1.27, 11.2, 44.72], [0.72, 14.35, 43.64], [-3.79, 5.55, 42.58], [-0.29, 12.68, 40.61], [2.31, 12.92, 39.54], [-5.38, 6.98, 38.48], [1.3, 11.25, 36.51], [0.72, 14.35, 35.45], [-3.79, 5.55, 34.39], [-0.29, 12.68, 32.42], [2.31, 12.92, 31.35], [-5.33, 6.99, 30.29], [1.38, 11.34, 27.51], [0.91, 14.57, 26.62], [-3.49, 6.02, 26.21], [2.03, 2.37, 48.93], [-4.9, 11.24, 47.94], [4.62, 5.31, 46.8], [-5.73, 9.78, 44.72], [3.27, 4.35, 43.64], [-3.15, 12.7, 42.58], [2.26, 2.68, 40.61], [-4.69, 11.5, 39.54], [4.81, 5.55, 38.48], [-5.71, 9.83, 36.51], [3.27, 4.35, 35.45], [-3.15, 12.7, 34.39], [2.26, 2.68, 32.42], [-4.69, 11.5, 31.35], [4.89, 5.57, 30.28], [-5.56, 9.76, 28.23], [3.36, 4.29, 27.49], [-3.2, 12.68, 26.03], [5.85, 6.65, 48.93], [-1.08, 15.53, 47.94], [0.8, 1.02, 46.8], [-1.91, 14.06, 44.72], [7.09, 8.64, 43.64], [-6.97, 8.41, 42.58], [6.08, 6.97, 40.61], [-0.87, 15.78, 39.54], [0.99, 1.27, 38.48], [-1.88, 14.11, 36.51], [7.09, 8.64, 35.45], [-6.97, 8.41, 34.39], [6.08, 6.97, 32.42], [-0.87, 15.78, 31.35], [1.06, 1.27, 30.29], [-1.69, 14.27, 27.74], [-0.15, 0.26, 26.74], [-6.59, 8.72, 25.71]], "largest_force_eV_per_A": 0.064}, "run_times": ["structure search with the learned potential PET-MAD and D3 (339 atoms): 809 s on 16 vCPUs (Intel Xeon).", "r²SCAN+rVV10 potentials and edges of a bulk crystal in our DFT code, 2 runs (3 to 7 atoms): 4 to 7 s each on 16 vCPUs (AMD EPYC).", "HSE06 band edges of a bulk crystal in our DFT code, 2 runs (3 to 7 atoms): 7 to 10 s each on 16 vCPUs (AMD EPYC).", "r²SCAN+rVV10 relaxation of a slab in our DFT code (339 atoms): 1,329 s on 60 vCPUs (AMD EPYC).", "r²SCAN+rVV10 single point of a slab in our DFT code (339 atoms): 514 s on 60 vCPUs (AMD EPYC).", "r²SCAN+rVV10 relaxation of a slab in our DFT code, 2 runs (108 to 231 atoms): 150 to 375 s each on 16 vCPUs (AMD EPYC).", "r²SCAN+rVV10 single point of a slab in our DFT code, 2 runs (108 to 231 atoms): 125 to 209 s each on 16 vCPUs (AMD EPYC, Intel Xeon)."]}